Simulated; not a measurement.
{"series": "incorporation of an adatom, as the crystal changes (dopant: N; its sublattice: anion sites; face: (110); cover: none)", "what_changes": "the crystal", "about": "These values are gathered from the members' own records, and the series may have further members that aren't given here. A pair of members is compared in the methods that have both. The methods disagree on it if two put it in opposite orders, each by more than any stated margin, and it's otherwise too close to tell if one is within that margin. Signs are counted likewise. A percentage is null where the mean size is within the margin. Agreement between methods doesn't show that they're right.", "quantities": [{"quantity": "the incorporation energy, in eV", "methods_and_checks": ["Plane-wave PAW DFT on slabs in the DFT code, with no zero-point terms. A learned potential proposed the structures, r²SCAN+rVV10 converged them, and any other method is a single point on those. This sort of energy hasn't been checked against measurements. RPBE has no dispersion term, so can put a state that dispersion binds, as it does a large adsorbed molecule, far too high. The methods' agreement is therefore also counted without it."], "members": [{"member": "AlAs", "note": "Its value was withheld."}, {"member": "GaAs", "note": "Its own record lists a doubt.", "r²SCAN+rVV10": -0.77, "HSE06-D3(BJ)": -0.74, "rev-vdW-DF2": -0.77, "RPBE": -0.77, "ωB97M-V": -0.95}, {"member": "GaP", "note": "Its own record lists a doubt.", "r²SCAN+rVV10": -0.26, "HSE06-D3(BJ)": -0.22, "rev-vdW-DF2": -0.25, "RPBE": -0.27}, {"member": "GaSb", "note": "Its own record lists a doubt.", "r²SCAN+rVV10": -0.92, "HSE06-D3(BJ)": -0.88, "rev-vdW-DF2": -0.75, "RPBE": -0.81}, {"member": "InAs", "note": "Its own record lists a doubt.", "r²SCAN+rVV10": -0.17, "HSE06-D3(BJ)": -0.08, "rev-vdW-DF2": -0.15, "RPBE": -0.12}, {"member": "InP", "note": "Its own record lists a doubt.", "r²SCAN+rVV10": 0.32, "HSE06-D3(BJ)": 0.41, "rev-vdW-DF2": 0.34, "RPBE": 0.34}], "agreement": {"margin": 0.03, "all methods but RPBE": {"on_each_member's_sign": {"agree": 5, "disagree": 0}, "on_each_pair's_order": {"agree": 9, "disagree": 0, "too_close_to_tell": 1}}, "all methods": {"on_each_member's_sign": {"agree": 5, "disagree": 0}, "on_each_pair's_order": {"agree": 9, "disagree": 0, "too_close_to_tell": 1}}, "HSE06-D3(BJ) against r²SCAN+rVV10": {"on_each_member's_sign": {"agree": 5, "disagree": 0}, "on_each_pair's_order": {"agree": 10, "disagree": 0}, "mean_difference": 0.058, "mean_absolute_difference_as_percent_of_the_mean_size": 11.9, "mean_absolute_difference_in_changes_between_members_as_percent_of_their_mean_size": 5.5}, "rev-vdW-DF2 against r²SCAN+rVV10": {"on_each_member's_sign": {"agree": 5, "disagree": 0}, "on_each_pair's_order": {"agree": 9, "disagree": 0, "too_close_to_tell": 1}, "mean_difference": 0.044, "mean_absolute_difference_as_percent_of_the_mean_size": 9.0, "mean_absolute_difference_in_changes_between_members_as_percent_of_their_mean_size": 11.4}, "RPBE against r²SCAN+rVV10": {"on_each_member's_sign": {"agree": 5, "disagree": 0}, "on_each_pair's_order": {"agree": 10, "disagree": 0}, "mean_difference": 0.034, "mean_absolute_difference_as_percent_of_the_mean_size": 7.8, "mean_absolute_difference_in_changes_between_members_as_percent_of_their_mean_size": 9.4}}}]}